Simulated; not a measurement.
{"property": "cleavage", "host": "C", "host_structure": "diamond-cubic", "plane": "(2 1 0)", "series": ["The cleavage of diamond-cubic C", "The cleavage of diamond-cubic crystals on (2 1 0)"], "definition": "The work of separation is the energy to part the crystal at a cut, per unit area, and so is the sum of the two new faces' energies. The rigid one moves the two sides apart with no atom relaxed, and the traction is its slope with the opening. The cut is the one with the lowest relaxed work that was found in the plane's own cell, and the lowest work also counts any wider cell that was searched. Griffith's toughness is the stress intensity at which a sharp mode-I crack on this plane releases the lowest work, by anisotropic elasticity in plane strain. It is given as a range over the directions of the crack's front. It leaves out lattice trapping and plastic flow, so a ductile metal's real toughness is far higher. The z axis is the plane's normal, so a slab's upper face is (2 1 0).", "method": "r²SCAN in VASP 6.6.1 (a patched build), on 46 atoms that are 18.3 Å thick, in a cell of 3.56 × 4.36 Å at 66°, with about 12.5 Å of vacuum once they're apart. The learned potential PET-MAD ranked 2 cuts of the plane's own cell, and searched the lowest for other forms, in 66 relaxations from shakes and bursts of heat. It searched 3 doubled cells likewise, for reconstructions and stepped cuts, in 2658 more. r²SCAN then relaxed the starts that are listed, and every value and structure here is DFT's. No atom was added or removed, and a reconstruction of a longer period would be missed. Proposed forms in which a layer peels off, or a whole dense plane of a clean face slides onto other sites, were left out, since in a metastable crystal they begin another phase. The slab's middle, with 12 of its atoms, was held as in the crystal. The rest was relaxed on 45 k-points, and the energy is on 108 k-points, with Gaussian smearing of 0.1 eV and, where its faces differ, a dipole correction. A relaxation had that only if the slab has a gap and its two vacuum levels differ by over 1 eV. The closed cell has the same points in the plane, and its cut was opened by lengthening its third vector, with fewer points along that as it opens. All values are from plane waves to 600 eV and the PAW dataset C_GW_new. Stresses were corrected for the basis's Pulay stress. Moments, parallel on each face, were tried on the atoms that lose bonds, in the rigid cut and in any low slab with a gap under 0.6 eV. A magnetic state is given if it's over 4 meV lower, so where moments are just setting in, a traction can be too high by a few per cent of the peak. PBEsol and r²SCAN+rVV10 repeated the key energies, and the traction at r²SCAN's peak, as single points on its structures, strained to their own lattices, but for r²SCAN+rVV10, which is on r²SCAN's. HSE06 repeated the relaxed work on the unstrained structures and 15 k-points, with r²SCAN's change to the finer mesh added. The other functionals had the starting moments of r²SCAN's magnetic states, and tried no others. Bader's charges are from critic2. Neighbours are listed out to 1.88 Å, or to 1.22 times the nearest one's distance if that is more, and gaps are those on the k-mesh. There is no spin–orbit coupling, zero-point motion or temperature.", "known_errors": "On the cases calculated so far, the main method missed its check against published measurements, most of them taken from abstracts or at second hand: Griffith's toughness was off by 31% (0.18 MPa√m) at the median of 37 measured planes of brittle crystals, and too low in 25, and the order was right in 92% of the pairs whose measurements differ by over 30%. The plane of lowest toughness was one that is seen to cleave most readily in 36 of 47 crystals. In a sample of planes, a finer k-mesh or a thicker slab moved the work by under 1%, but by 3% where a face reconstructs deeply. Single points in a second code, our DFT code, on the same structures gave most works within 2%, and all within about 4%. With dispersion a slab still attracts its images: twice the vacuum raised such functionals' works by up to 0.013 J/m², which is 3% of a layered crystal's. A harder search of the wider cells was then added wherever a wider form competes, except in metallic elements, but such a plane may have a still lower one. The traction is that of the cut of the lowest rigid work, and on the learned potential another cut's peak is over 10% lower in 4% of planes.", "doubts": ["Some of these results are doubtful; see the notes after them."], "rigid_work_of_separation_J_per_m2": {"r2SCAN": 15.41, "PBEsol": 15.7, "r2SCAN+rVV10": 16.11}, "relaxed_work_of_separation_J_per_m2": {"r2SCAN": 12.26, "PBEsol": 12.18, "r2SCAN+rVV10": 12.98, "HSE06": 12.94}, "relaxed_work_of_separation_in_a_wider_cell_J_per_m2": {"r2SCAN": 10.71, "PBEsol": 11.16, "r2SCAN+rVV10": 11.48, "HSE06": 11.26}, "agreement_on_the_lowest_work": "The methods span 0.77 J/m², or 7% of their mean size.", "peak_traction_GPa": {"r2SCAN": 171.5, "PBEsol": 167.3, "r2SCAN+rVV10": 172.4}, "agreement_on_the_traction": "The methods span 5.1 GPa, or 3% of their mean size.", "opening_at_the_peak_r2SCAN_ang": 0.6, "Griffith_toughness_r2SCAN_MPa_sqrt_m": [3.52, 3.57], "stiffness_along_the_normal_r2SCAN_GPa": 1176, "cut": {"bonds_broken_in_the_cell": "4 C–C of 1.54 Å", "outermost_atoms": "1 C on both faces", "gap_between_its_atomic_planes_ang": 0.4, "bonds_broken_per_nm2": 28.3, "rigid_work_per_broken_bond_r2SCAN_eV": 3.4}, "perfect_crystal_r2SCAN": {"space_group": "Fd-3m (227)", "conventional_cell_to_which_the_indices_refer": {"a_ang": 3.558}, "gap_eV": 4.36, "atoms": [{"element": "C", "neighbours_ang": "4 C at 1.541", "bader_charge_e": 0.0}]}, "starts_on_the_coarser_mesh_r2SCAN": [{"start": "the rigid cut", "work_J_per_m2": 12.26, "ended": "as the one given"}, {"start": "a shake of the best", "work_J_per_m2": 12.26}, {"start": "the potential's lowest", "cells": 2, "cut": "another, which is stepped", "work_J_per_m2": 11.32}, {"start": "a trial of moments", "cells": 2, "cut": "another, which is stepped", "work_J_per_m2": 10.71, "ended": "as the one given"}, {"start": "the potential's lowest", "cells": 2, "cut": "another, which is stepped", "work_J_per_m2": 12.06}, {"start": "a shake of the best", "cells": 2, "cut": "another, which is stepped", "work_J_per_m2": 10.71}], "relaxed_slab_r2SCAN": {"slab_gap_eV": 2.1, "ionisation_energy_of_the_highest_filled_level_which_may_be_a_surface_state_eV": 6.39, "outermost_atoms_of_either_face": [{"element": "C", "depth_ang": 0.0, "moved_outwards_ang": -0.22, "moved_sideways_ang": 0.28, "neighbours_ang": "1 C at 1.357, 1 C at 1.498"}, {"element": "C", "depth_ang": 0.25, "moved_outwards_ang": -0.08, "moved_sideways_ang": 0.17, "neighbours_ang": "1 C at 1.357, 1 C at 1.539, 1 C at 1.597"}, {"element": "C", "depth_ang": 0.59, "moved_outwards_ang": -0.01, "moved_sideways_ang": 0.09, "neighbours_ang": "1 C at 1.494, 1 C at 1.505, 1 C at 1.597"}, {"element": "C", "depth_ang": 0.92, "moved_outwards_ang": 0.05, "moved_sideways_ang": 0.04, "neighbours_ang": "2 C at 1.496, 1 C at 1.567, 1 C at 1.591"}, {"element": "C", "depth_ang": 1.32, "moved_outwards_ang": 0.05, "moved_sideways_ang": 0.04, "neighbours_ang": "1 C at 1.521, 1 C at 1.539, 1 C at 1.567, 1 C at 1.598"}], "structure": {"cell_ang": [[3.558, 0.0, 0.0], [1.779, 3.978, 0.0], [0.0, 0.0, 30.4]], "atoms_ang": ["C 0.247 -2.257 6.473", "C -1.034 0.485 6.724", "C -0.067 -4.827 7.059", "C -0.897 -1.953 7.390", "C 0.036 -7.188 7.794", "C -0.895 -4.391 8.238", "C -0.002 -9.545 8.653", "C -0.886 -6.762 9.028", "C 0.002 -11.934 9.430", "C -0.894 -9.152 9.833", "C 0.000 -14.324 10.226", "C -0.888 -11.537 10.625", "C 0.001 -16.709 11.025", "C -0.891 -13.925 11.421", "C 0.000 -19.097 11.820", "C -0.890 -16.312 12.218", "C 0.000 -21.484 12.615", "C -0.890 -18.699 13.013", "C 0.000 -23.871 13.411", "C -0.890 -21.086 13.809", "C 0.000 -26.258 14.207", "C -0.890 -23.473 14.605", "C 0.000 -28.645 15.003", "C -0.890 -25.860 15.400", "C 0.000 -31.032 15.798", "C -0.890 -28.247 16.196", "C 0.000 -33.419 16.594", "C -0.890 -30.634 16.992", "C 0.000 -35.806 17.390", "C -0.889 -33.021 17.788", "C 0.000 -38.193 18.185", "C -0.889 -35.408 18.583", "C 0.002 -40.580 18.982", "C -0.890 -37.796 19.378", "C -0.001 -42.968 19.778", "C -0.890 -40.181 20.177", "C 0.004 -45.353 20.570", "C -0.892 -42.570 20.973", "C -0.004 -47.743 21.375", "C -0.887 -44.960 21.750", "C 0.006 -50.114 22.165", "C -0.926 -47.317 22.609", "C 0.008 -52.552 23.013", "C -0.822 -49.678 23.344", "C 0.144 -54.990 23.679", "C -1.137 -52.247 23.930"]}}, "slab_in_the_wider_cell_r2SCAN": {"cell": "4.36 × 6.66 Å at 77°", "sort": "a reconstruction of the same cut, though it was reached from a stepped one", "slab_gap_eV": 0.88, "ionisation_energy_of_the_highest_filled_level_which_may_be_a_surface_state_eV": 5.67, "moment_muB_per_cell": 4.0, "outermost_atoms_of_either_face": [{"element": "C", "depth_ang": 0.0, "neighbours_ang": "1 C at 1.380, 2 C at 1.518", "moment_muB": 0.19}, {"element": "C", "depth_ang": 0.18, "neighbours_ang": "1 C at 1.380, 1 C at 1.438, 1 C at 1.475", "moment_muB": -0.1}, {"element": "C", "depth_ang": 0.47, "neighbours_ang": "1 C at 1.368, 1 C at 1.506, 1 C at 1.518", "moment_muB": -0.05}, {"element": "C", "depth_ang": 0.5, "neighbours_ang": "1 C at 1.438, 2 C at 1.497", "bader_charge_e": 0.0, "moment_muB": 0.45}, {"element": "C", "depth_ang": 0.77, "neighbours_ang": "1 C at 1.499, 2 C at 1.514, 1 C at 1.625", "moment_muB": -0.03}], "structure": {"cell_ang": [[1.779, 3.978, 0.0], [-5.338, 3.978, 0.0], [0.0, 0.0, 31.2]], "atoms_ang": ["C -1.268 2.983 6.615", "C 2.963 -0.069 7.088", "C 0.127 -4.786 7.546", "C 3.629 -2.291 6.791", "C -0.960 0.502 7.111", "C 2.541 -2.097 7.766", "C -0.028 -7.209 8.219", "C 3.568 -4.708 7.388", "C -0.970 -1.912 7.880", "C 2.666 -4.383 8.699", "C 0.008 -9.569 9.068", "C 3.603 -7.141 8.172", "C -0.863 -4.361 8.593", "C 2.670 -6.769 9.443", "C 0.010 -11.940 9.851", "C 3.557 -9.530 8.983", "C -0.914 -6.770 9.397", "C 2.678 -9.148 10.229", "C 0.009 -14.324 10.625", "C 3.550 -11.930 9.826", "C -0.897 -9.154 10.228", "C 2.670 -11.539 11.023", "C 0.003 -16.711 11.420", "C 3.549 -14.325 10.610", "C -0.894 -11.536 11.029", "C 2.667 -13.927 11.814", "C 0.000 -19.097 12.217", "C 3.556 -16.710 11.425", "C -0.889 -13.924 11.820", "C 2.668 -16.312 12.617", "C 0.000 -21.485 13.011", "C 3.557 -19.095 12.219", "C -0.890 -16.312 12.614", "C 2.668 -18.699 13.411", "C -0.001 -23.871 13.809", "C 3.558 -21.483 13.013", "C -0.890 -18.699 13.411", "C 2.668 -21.086 14.207", "C -0.001 -26.258 14.605", "C 3.558 -23.871 13.809", "C -0.890 -21.086 14.207", "C 2.668 -23.473 15.003", "C -0.001 -28.645 15.400", "C 3.558 -26.258 14.605", "C -0.890 -23.473 15.003", "C 2.668 -25.860 15.798", "C -0.001 -31.032 16.196", "C 3.558 -28.645 15.400", "C -0.890 -25.860 15.798", "C 2.668 -28.247 16.594", "C -0.001 -33.419 16.992", "C 3.558 -31.032 16.196", "C -0.890 -28.247 16.594", "C 2.668 -30.634 17.390", "C -0.001 -35.806 17.787", "C 3.558 -33.419 16.992", "C -0.890 -30.634 17.390", "C 2.668 -33.022 18.185", "C 0.000 -38.193 18.584", "C 3.558 -35.806 17.787", "C -0.890 -33.020 18.188", "C 2.669 -35.410 18.979", "C -0.002 -40.581 19.379", "C 3.559 -38.193 18.582", "C -0.891 -35.407 18.982", "C 2.670 -37.795 19.774", "C 0.003 -42.969 20.169", "C 3.559 -40.577 19.385", "C -0.894 -37.794 19.778", "C 2.677 -40.179 20.588", "C 0.007 -45.351 20.971", "C 3.556 -42.966 20.176", "C -0.900 -40.181 20.574", "C 2.676 -42.575 21.373", "C 0.023 -47.735 21.802", "C 3.548 -45.357 20.970", "C -0.900 -42.565 21.347", "C 2.669 -44.975 22.216", "C -0.028 -50.144 22.606", "C 3.556 -47.736 21.756", "C -0.899 -44.936 22.130", "C 2.623 -47.364 23.027", "C 0.079 -52.593 23.319", "C 3.560 -50.122 22.499", "C -0.863 -47.296 22.980", "C 2.658 -49.797 23.811", "C 0.069 -55.007 24.088", "C 3.686 -52.408 23.433", "C -1.018 -49.719 23.653", "C 2.597 -52.214 24.408", "C 0.377 -57.488 24.584", "C 3.263 -54.436 24.111"]}}, "notes_on_the_results": {"doubts": ["From either of two starts, a single point for PBEsol's value kept under half the moments of the state that it repeats, so it may be another magnetic state's.", "The grid moves Bader's charges by up to 0.08 e among a slab's like atoms, so their mean is given, and a smaller charge means nothing."]}, "run_times": ["r²SCAN relaxation of the crystal, in VASP (2 atoms): 60 s on 16 vCPUs (AMD EPYC).", "a search of cuts and their faces on the learned potential PET-MAD (46 atoms): 219 s on 16 vCPUs (Intel Xeon).", "r²SCAN relaxation of a slab, in VASP, 9 runs (46 to 92 atoms): 665 to 8,236 s each on 32 vCPUs (AMD EPYC, Intel Xeon).", "r²SCAN relaxation of a slab, from a shake, in VASP, 2 runs (46 to 92 atoms): 2,692 to 8,478 s each on 32 vCPUs (AMD EPYC).", "r²SCAN single point of the closed cell, in VASP, 2 runs (46 atoms): 55 to 274 s each on 32 vCPUs (AMD EPYC, Intel Xeon).", "r²SCAN single point of a slab, in VASP, 7 runs (46 to 92 atoms): 106 to 6,918 s each on 32 vCPUs (AMD EPYC, Intel Xeon).", "r²SCAN single point of a partly opened cut, in VASP, 11 runs (46 atoms): 381 to 13,498 s each on 32 vCPUs (AMD EPYC, Intel Xeon).", "PBEsol relaxation of the crystal, in VASP (2 atoms): 18 s on 16 vCPUs (AMD EPYC).", "PBEsol single point of the closed cell, in VASP (46 atoms): 246 s on 32 vCPUs (Intel Xeon).", "PBEsol single point of a slab, in VASP, 5 runs (46 to 92 atoms): 514 to 2,582 s each on 32 vCPUs (AMD EPYC, Intel Xeon).", "PBEsol single point of a partly opened cut, in VASP (46 atoms): 483 s on 32 vCPUs (AMD EPYC).", "r²SCAN+rVV10 single point of the closed cell, in VASP (46 atoms): 193 s on 32 vCPUs (Intel Xeon).", "r²SCAN+rVV10 single point of a slab, in VASP, 4 runs (46 to 92 atoms): 867 to 11,388 s each on 32 vCPUs (AMD EPYC, Intel Xeon).", "r²SCAN+rVV10 single point of a partly opened cut, in VASP (46 atoms): 626 s on 32 vCPUs (AMD EPYC).", "HSE06 single point of the closed cell, in VASP (46 atoms): 1,812 s on 32 vCPUs (AMD EPYC).", "HSE06 single point of a slab, in VASP, 3 runs (46 to 92 atoms): 2,013 to 18,175 s each on 32 vCPUs (AMD EPYC, Intel Xeon).", "a search of faces in a wider cell on the learned potential PET-MAD, 6 runs (92 atoms): 2,260 to 8,631 s each on 16 vCPUs (AMD EPYC, Intel Xeon).", "r²SCAN phonons and stiffness of the unstrained crystal, in VASP (32 atoms): 606 s on 32 vCPUs (AMD EPYC)."]}